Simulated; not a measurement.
{"series": "In in conducting borides, oxides and phosphides, on a non-metal's site", "what_changes": "the host", "about": "These values are gathered from the members' own records, and the series may have further members that aren't given here. A pair of members is compared in the methods that have both. The methods disagree on it if two put it in opposite orders, each by more than any stated margin, and it's otherwise too close to tell if one is within that margin. Signs are counted likewise. A percentage is null where the mean size is within the margin. Agreement between methods doesn't show that they're right.", "quantities": [{"quantity": "the solution energy from the guest's element, with the replaced atom going to its own pure element, in eV", "methods_and_checks": [{"for": ["TiB₂ (B site)", "ZrB₂ (B site)", "NbB₂ (B site)", "MoP (P site)", "TaB₂ (B site)", "IrO₂ (O site)"], "about": "Calculated in the DFT code at 0 K, at r²SCAN's structures, which began from a learned potential's search. The other methods are single points. These solution energies haven't been checked against measurements."}, {"for": ["RuO₂ (O site)"], "about": "The other methods are single points. These solution energies haven't been checked against measurements."}], "members": [{"member": "TiB₂ (B site)", "note": "Its own record lists a doubt.", "r²SCAN": 8.73, "PBEsol": 8.58, "RPBE": 8.65, "optB86b-vdW": 8.57}, {"member": "ZrB₂ (B site)", "note": "Its own record lists a doubt.", "r²SCAN": 6.62, "PBEsol": 6.6, "RPBE": 6.78, "optB86b-vdW": 6.64}, {"member": "NbB₂ (B site)", "note": "Its own record lists a doubt.", "r²SCAN": 7.55, "PBEsol": 7.57, "RPBE": 7.64, "optB86b-vdW": 7.49}, {"member": "MoP (P site)", "r²SCAN": 3.57, "PBEsol": 3.61, "RPBE": 3.54, "optB86b-vdW": 3.5}, {"member": "RuO₂ (O site)"}, {"member": "TaB₂ (B site)", "note": "Its own record lists a doubt.", "r²SCAN": 8.16, "PBEsol": 8.12, "RPBE": 8.13, "optB86b-vdW": 8.02}, {"member": "IrO₂ (O site)", "r²SCAN": 5.87, "PBEsol": 6.29, "RPBE": 5.52, "optB86b-vdW": 6.19}]}]}